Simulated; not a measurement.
{"formula": "La4In3Sn", "space_group": "Pmm2", "property": "magnetic ground state among collinear orders", "method": {"name": "r²SCAN", "program": "dft", "known_error": "On metals with no moment on V to Ni or in an f shell in our tests, it told rightly whether a magnet has a net moment or is an antiferromagnet in 4 of 7, gave moments to 7 of 18 that have no magnetic order, and made weak magnets' moments several times too large. Its competing phases and elements may have used any of our builds. Put on one zero, their energies agreed within 0.13 meV per atom in nine of ten, but about one magnetic run in fifty ended in another state."}, "notes": ["The moments are spins alone, and a site's is that within a sphere whose radius is about 0.4 of its atom's shortest bond.", "A label such as La1 counts that element's sites, in the structure's order.", "The values with spin–orbit coupling rest on a further run, with no atom moved and the spins started along c. All the others leave it out.", "The polarisation is averaged over about 0.1 eV."], "caution": "Some of these results are doubtful; see the notes after them.", "values": {"magnetic_order": "ferromagnetic", "kind_of_order_is_decided_in_this_method": false, "net_moment_μB_per_formula_unit": 1.6, "magnetisation_T": 0.071, "site_moments_μB": {"La1": 0.15, "La2": 0.13, "La3": 0.17, "La4": 0.12}, "spin_polarisation_at_fermi_level_percent": 36, "with_spin_orbit": {"sizes_of_spin_moments_μB": {"La": 0.15}, "net_spin_moment_μB_per_formula_unit": 1.7}, "without_it_on_the_same_k_points": {"sizes_of_spin_moments_μB": {"La": 0.15}, "net_spin_moment_μB_per_formula_unit": 1.71}, "list_of_orders": [{"order": "parallel spins", "energy_meV_per_magnetic_atom": 0}, {"order": "spins opposed in half of the La3–La4 pairs at 6.51 Å", "energy_meV_per_magnetic_atom": 1.7}, {"order": "parallel spins (0.1 μB on La)", "energy_meV_per_magnetic_atom": 6.8}, {"order": "no moments", "energy_meV_per_magnetic_atom": 21}]}, "structure": {"cell": {"a": 4.537, "b": 4.817, "c": 12.086}, "sites": [["La", "1a", 0, 0, 0], ["La", "1b", 0, 0.5, 0.4996], ["La", "1c", 0.5, 0, 0.2769], ["La", "1d", 0.5, 0.5, 0.7773], ["In", "1a", 0, 0, 0.7168], ["In", "1b", 0, 0.5, 0.2169], ["In", "1c", 0.5, 0, 0.5613], ["Sn", "1d", 0.5, 0.5, 0.0598]], "relaxed_in": "r²SCAN", "starting_structure": "a guess, made by putting other elements into another crystal's structure, and relaxing or resizing it with learned potentials"}, "ground_state": {"method": "r²SCAN", "program": "dft", "energy_above_hull_meV_per_atom": 16}, "notes_on_the_results": {"notes": ["By their coarse meshes of k-points, the list's energies can be several meV off.", "The magnetic order is undecided, since the lowest states are too close to rank with confidence. One of them has opposed spins and no net moment, and the values are for another. DFT often gives a metal weak moments that the real one lacks, so this one's may not be real.", "This is the lowest state found from 12 collinear starts. The list's distances and energies, per La, are from rougher runs with fewer k-points, on the structure relaxed from parallel spins. With the two compared states relaxed and with the full k-points, the best other state lies within 0.1 meV per La of it."]}}